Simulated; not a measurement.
{"formula": "Fr2KGdCl6", "space_group": "Fm-3m", "property": "magnetocrystalline anisotropy and orbital moments", "method": {"name": "r²SCAN with spin–orbit coupling, by second variation with a local stand-in for r²SCAN's exchange–correlation kernel in the spins' response", "program": "dft", "known_error": "We haven't tested its orbital moments against measurements."}, "notes": ["These values belong to the calculated collinear order, which may well not be the real one, and another order would have others.", "The crystal and its order are cubic, so to second order in the coupling no direction is favoured. The fourth-order constant that is left isn't calculated.", "Orbital moments are means over a site's atoms, within atomic spheres, in second variation, and positive where parallel to the atom's spin.", "The finest k-mesh has 27 points, with 190 empty bands and a smearing of 0.05 eV.", "The remaining notes are on the crystal's structure and ground state.", "Nearly all the compounds of Fr from which the hull is built are copies of like elements' compounds, so a missing competing phase is likelier than usual.", "The gap of a halide in r²SCAN+rVV10 is typically 25 to 35% too narrow, by our tests.", "With spin–orbit coupling a gap in r²SCAN+rVV10 is usually too narrow, so it needn't be nearer the real one than the gap without.", "r²SCAN+rVV10 can choose the wrong magnetic order, or give one to a crystal that really has none."], "caution": "The crystal's structure or ground state is in some doubt; see the notes after the results.", "values": {"anisotropy_constant_MJ_per_m3": null, "spin_magnetisation_T": 0.23, "orbital_moments_μB": {"spins along a": {"Gd": 0.013}}}, "structure": {"cell": {"a": 11.166}, "sites": [["Fr", "8c", 0.25, 0.25, 0.25], ["K", "4a", 0, 0, 0], ["Gd", "4b", 0.5, 0.5, 0.5], ["Cl", "24e", 0.2629, 0, 0]], "relaxed_in": "r²SCAN+rVV10", "starting_structure": "a guess, made by putting other elements into another crystal's structure, with its cell estimated from like compounds, by learned potentials and a fit to DFT's volumes"}, "ground_state": {"method": "r²SCAN+rVV10", "program": "dft", "energy_above_hull_meV_per_atom": 0, "magnetic_order": "ferromagnetic", "kind_of_order_is_decided_in_this_method": false}, "notes_on_the_results": {"notes": ["Spin–orbit coupling is added to the collinear state by second variation. In r²SCAN the spin moments within atomic spheres are Gd 6.94 μB. Without spin–orbit coupling, and on a rough k-mesh, the gap is about 4.6 eV.", "The remaining notes are on the crystal's structure and ground state.", "The magnetic order is undecided, since the lowest states are too close to rank with confidence. The spins lie 7.9 Å or more apart and hardly couple, so they would be paramagnetic at all but the lowest temperatures."]}, "run_times": {"this_property": ["r²SCAN single point with force-theorem magnetic anisotropy (10 atoms, 3×3×3 k-mesh, spin-polarised): 78 s on 4 vCPUs (Intel Xeon)."]}}